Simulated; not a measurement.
{"series": "Tensile strength of grain boundaries of Cu (fcc) with O", "what_changes": "the boundary, and with it the coverage", "about": "These values are gathered from the members' own records, and the series may have further members that aren't given here. A pair of members is compared in the methods that have both. The methods disagree on it if two put it in opposite orders, each by more than any stated margin, and it's otherwise too close to tell if one is within that margin. Signs are counted likewise. A percentage is null where the mean size is within the margin. Agreement between methods doesn't show that they're right.", "quantities": [{"quantity": "the ideal tensile strength, in GPa", "methods_and_checks": ["Plane-wave PAW DFT in VASP 6.6.1 (our patched build, which its runs name), at 0 K, without vibrations or spin–orbit coupling. A periodic bicrystal is stretched along its boundaries' normal, with its width held at the bulk's and no shear strain, and its atoms are relaxed at each step. The strength is the highest normal stress on that path. r²SCAN, PBEsol and RPBE each have a path of their own, on their own lattice and with their own random shaking. The cell is too small for a crack or a dislocation to start locally, so this is an ideal strength, far above a real one. In our tests, other shaking and a finer k-mesh changed 15 strengths of six boundaries by a median 2%, but one by over 10% (Cu with Bi), and moved Cu's stresses before the peak by up to 9% of its strength, and Al's by about 5%. Merely rerunning an Ir boundary that rearranges changed its strength by up to 12%. Doubling the cell's narrow side lowered the strength of Mo's Σ5 (310) by 11%, and made the Σ3 (111) of Mo and W give way sooner too, but didn't change that of NiAl's Σ5 (310). A second code, our DFT code, with the unstretched cell's height and shear relaxed, gave seven r²SCAN strengths from 5% lower to 0.5% higher. This sort passed its lab check, of the sign of a guest's effect in metals, but with no margin. By the median of two or three boundaries, r²SCAN had the right sign for 36 of 37 pairs of guest and metal that mechanical tests find embrittled, and for 4 of 6 that they find strengthened. Three of those six changes are within 2% of zero, and it wrongly has Th weaken Ir by about 30%. Two more pairs had too few values. Most of the measurements are loose, and the strengths' sizes are unchecked."], "members": [{"member": "Σ5 (210)[001] symmetric tilt boundary, at 7.0 atoms per nm²", "note": "In r²SCAN, PBEsol and RPBE, the boundary with O has a step that didn't converge, so its highest stress is less sure. In r²SCAN, PBEsol and RPBE, the boundary with O gave way in part before its highest stress, so that is a rearranged structure's, and may depend much on the steps and the shaking.", "r²SCAN": 15.4, "PBEsol": 15.5, "RPBE": 10.6}, {"member": "Σ5 (310)[001] symmetric tilt boundary, at 4.9 atoms per nm²", "note": "In r²SCAN, the boundary with O gave way in part before its highest stress, so that is a rearranged structure's, and may depend much on the steps and the shaking.", "r²SCAN": 12.2, "PBEsol": 13.3, "RPBE": 8.6}, {"member": "Σ9 (221)[1-10] symmetric tilt boundary, at 2.6 atoms per nm²", "note": "In r²SCAN, the boundary with O has a step that didn't converge, so its highest stress is less sure. In PBEsol, the boundary with O gave way in part before its highest stress, so that is a rearranged structure's, and may depend much on the steps and the shaking.", "r²SCAN": 12.4, "PBEsol": 14.7, "RPBE": 9.7}], "agreement": {"margin": 0.8, "all methods": {"on_each_member's_sign": {"agree": 3, "disagree": 0}, "on_each_pair's_order": {"agree": 1, "disagree": 0, "too_close_to_tell": 2}}, "PBEsol against r²SCAN": {"on_each_member's_sign": {"agree": 3, "disagree": 0}, "on_each_pair's_order": {"agree": 1, "disagree": 0, "too_close_to_tell": 2}, "mean_difference": 1.17, "mean_absolute_difference_as_percent_of_the_mean_size": 8.8, "mean_absolute_difference_in_changes_between_members_as_percent_of_their_mean_size": 68.7}, "RPBE against r²SCAN": {"on_each_member's_sign": {"agree": 3, "disagree": 0}, "on_each_pair's_order": {"agree": 2, "disagree": 0, "too_close_to_tell": 1}, "mean_difference": -3.7, "mean_absolute_difference_as_percent_of_the_mean_size": 27.8, "mean_absolute_difference_in_changes_between_members_as_percent_of_their_mean_size": 65.6}}}, {"quantity": "its change from that of the clean boundary, in per cent", "methods_and_checks": ["Plane-wave PAW DFT in VASP 6.6.1 (our patched build, which its runs name), at 0 K, without vibrations or spin–orbit coupling. A periodic bicrystal is stretched along its boundaries' normal, with its width held at the bulk's and no shear strain, and its atoms are relaxed at each step. The strength is the highest normal stress on that path. r²SCAN, PBEsol and RPBE each have a path of their own, on their own lattice and with their own random shaking. The cell is too small for a crack or a dislocation to start locally, so this is an ideal strength, far above a real one. In our tests, other shaking and a finer k-mesh changed 15 strengths of six boundaries by a median 2%, but one by over 10% (Cu with Bi), and moved Cu's stresses before the peak by up to 9% of its strength, and Al's by about 5%. Merely rerunning an Ir boundary that rearranges changed its strength by up to 12%. Doubling the cell's narrow side lowered the strength of Mo's Σ5 (310) by 11%, and made the Σ3 (111) of Mo and W give way sooner too, but didn't change that of NiAl's Σ5 (310). A second code, our DFT code, with the unstretched cell's height and shear relaxed, gave seven r²SCAN strengths from 5% lower to 0.5% higher. This sort passed its lab check, of the sign of a guest's effect in metals, but with no margin. By the median of two or three boundaries, r²SCAN had the right sign for 36 of 37 pairs of guest and metal that mechanical tests find embrittled, and for 4 of 6 that they find strengthened. Three of those six changes are within 2% of zero, and it wrongly has Th weaken Ir by about 30%. Two more pairs had too few values. Most of the measurements are loose, and the strengths' sizes are unchecked."], "members": [{"member": "Σ5 (210)[001] symmetric tilt boundary, at 7.0 atoms per nm²", "note": "In r²SCAN, PBEsol and RPBE, the boundary with O has a step that didn't converge, so its highest stress is less sure. In r²SCAN, PBEsol and RPBE, the boundary with O gave way in part before its highest stress, so that is a rearranged structure's, and may depend much on the steps and the shaking.", "r²SCAN": -21.3, "PBEsol": -27.5, "RPBE": -28.4}, {"member": "Σ5 (310)[001] symmetric tilt boundary, at 4.9 atoms per nm²", "note": "In r²SCAN, the boundary with O gave way in part before its highest stress, so that is a rearranged structure's, and may depend much on the steps and the shaking.", "r²SCAN": -30.8, "PBEsol": -28.0, "RPBE": -32.7}, {"member": "Σ9 (221)[1-10] symmetric tilt boundary, at 2.6 atoms per nm²", "note": "In r²SCAN, the boundary with O has a step that didn't converge, so its highest stress is less sure. In PBEsol, the boundary with O gave way in part before its highest stress, so that is a rearranged structure's, and may depend much on the steps and the shaking.", "r²SCAN": -19.2, "PBEsol": -11.5, "RPBE": -19.0}], "agreement": {"margin": 10.0, "all methods": {"on_each_member's_sign": {"agree": 3, "disagree": 0}, "on_each_pair's_order": {"agree": 1, "disagree": 0, "too_close_to_tell": 2}}, "PBEsol against r²SCAN": {"on_each_member's_sign": {"agree": 3, "disagree": 0}, "on_each_pair's_order": {"agree": 1, "disagree": 0, "too_close_to_tell": 2}, "mean_difference": 1.43, "mean_absolute_difference_as_percent_of_the_mean_size": 23.4, "mean_absolute_difference_in_changes_between_members_as_percent_of_their_mean_size": null}, "RPBE against r²SCAN": {"on_each_member's_sign": {"agree": 3, "disagree": 0}, "on_each_pair's_order": {"agree": 1, "disagree": 0, "too_close_to_tell": 2}, "mean_difference": -2.93, "mean_absolute_difference_as_percent_of_the_mean_size": 12.9, "mean_absolute_difference_in_changes_between_members_as_percent_of_their_mean_size": null}}}]}